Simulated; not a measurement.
{"formula": "Fr6H5F", "space_group": "C2/m", "property": "Bader charges", "method": {"name": "r²SCAN+rVV10, with Bader's analysis of the density", "program": "our DFT code", "known_error": "In our tests on over 100 crystals, our DFT code's and VASP's mean charges of an element differed by 0.01 e in the median, and by about 0.3 e at most, in perchlorates, where our DFT code's match a calculation with all the electrons."}, "notes": ["A Bader charge is not an oxidation state: in a salt it's usually smaller, and in an alloy it also counts how the atoms share the space.", "Our own script averages the atoms' charges, and gives any maximum of the density on a bond between two like atoms of a non-metal or metalloid to those atoms.", "The values leave out spin–orbit coupling.", "The remaining notes are on the crystal's structure and ground state.", "Nearly all the compounds of Fr from which the hull is built are copies of like elements' compounds, so a missing competing phase is likelier than usual.", "The gap in r²SCAN+rVV10 is typically 20 to 30% too narrow, by our tests."], "values": {"mean_charges_e": {"Fr": 0.78, "H": -0.76, "F": -0.9}, "mean_basin_volumes_Å3": {"Fr": 45.1, "H": 18.6, "F": 18.2}}, "structure": {"cell": {"a": 7.759, "b": 13.446, "c": 7.769, "beta": 109.57}, "sites": [["Fr", "4i", 0.258, 0, 0.7438], ["Fr", "8j", 0.2435, 0.3378, 0.7447], ["H", "2a", 0, 0, 0], ["H", "4g", 0, 0.3307, 0], ["H", "4h", 0, 0.1655, 0.5], ["F", "2d", 0, 0.5, 0.5]], "relaxed_in": "r²SCAN+rVV10", "starting_structure": "a guess, made by putting other elements into another crystal's structure, with its cell estimated from like compounds, by learned potentials and a fit to DFT's volumes"}, "ground_state": {"method": "r²SCAN+rVV10", "program": "our DFT code", "energy_above_hull_meV_per_atom": 1, "magnetic_order": "none"}, "run_times": {"this_property": ["Our DFT code, r²SCAN+rVV10 single point with Bader charges (12 atoms, 108 k-points): 23 s on 16 vCPUs (Intel Xeon)."]}}